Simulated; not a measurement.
{"material": "I4mm Pb₂ZrTiO₆(100) [perovskite (110)] on Fddd Ag₂SO₄(011)", "family": "junctions of semiconductors and insulators", "design": {"substrate": "Ag2SO4", "film": "Pb2ZrTiO6", "fit": 1}, "method": "One abrupt interface between two stoichiometric slabs in vacuum, at 0 K, with the film strained to the substrate. Indices are on the axes of each space group's standard setting. Each crystal was relaxed beforehand in r²SCAN+rVV10 in VASP. The learned potential PET-MAD ranked its faces and endings, and with D3 chose the arrangement, and but for magnetic metals and some other magnets set the film's thinning and inner displacements and each slab's far face, which DFT holds as they are. r²SCAN+rVV10 in our DFT code (PAW, 480 eV, dipole correction) relaxed up to 6 Å on each side of the interface, and the same atoms of each slab alone, for up to three pairs of endings. The values are those of the pair with the highest work of separation less the cost of its two cuts, which is the potential's less what the bare slabs gain in DFT. That pair's bare film is then compared, by its shape, with a table, made once beforehand, of the substrates that this library's calculations relaxed for the same cut of its face. Here the most like of them lies clearly above the lowest in a cell that tiles this one, of those with no more paired anions. So the film is also started from that lowest slab, strained to fit, and relaxed and run in the same way as the search's. It ends 0.30 J/m² lower, so the work of separation, the film's bare levels and the dipole are that film's. The field that carries the film's band edges to the interface in the joined cell is still fitted with the search's own film. Band edges are those of the unstrained bulk crystals in HSE06, plus any spin–orbit shift, lined up by the atoms' potentials in each slab's middle, and followed to the interface along any field there. The spin–orbit shifts of Pb₂ZrTiO₆ are HSE06's own, on that build. They're how far the whole zone's edges move, against the mean potential, when the coupling is turned on. The spin–orbit shifts of Ag₂SO₄ are from r²SCAN in VASP.", "check_against_measurements": {"summary": "The valence offsets were compared with published measurements on 103 pairs, whatever face was measured, and the conduction offsets on 40, many of them derived from measured gaps. They were 0.91 and 0.93 eV off (root mean square). Half of the valence offsets were within 0.38 eV, but 19 missed by over 1 eV, and the worst by 3.9 eV. Sorted afterwards, those with a face that is said to be made neutral by a partly filled plane, or with a warning of a field, did no better than predicting no change, and those with a gap of over 6 eV were about 1.2 eV off. The work and the dipole are unchecked. About a fifth of the library was added after this comparison: most of its magnets, ordered alloys and semimetals, every crystal of over 24 atoms, and those with Pr, Nd or a noble gas.", "properties": {"valence offset": {"bar": "missed, with a mean error in a change of 0.92 eV, against a bar of 0.35 and 1.76 for predicting no change", "least_change_taken_as_resolved": "0.95 eV"}, "conduction offset": {"bar": "missed, with a mean error in a change of 0.70 eV, against a bar of 0.35 and 1.42 for predicting no change", "least_change_taken_as_resolved": "0.95 eV"}}}, "known_limit": "Our DFT code often warns that a k-mesh, which is shifted off Γ, lacks the crystal's symmetry. For 107 bulk crystals with that warning, the HSE06 gaps were within 0.1 eV of VASP's. Its effect on the slabs is untested.", "warnings": ["Pb₂ZrTiO₆ is a small ordered cell, which stands for a crystal whose mixed atoms are usually disordered. Its gap and band edges may differ from a random one's by a few tenths of an eV.", "Nothing tests how far the two crystals would react in time, or whether this interface could be grown. Other faces, endings or oxygen contents can give very different values."], "caution": "Some of these results are doubtful; see the notes after them.", "substrate": {"formula": "Ag2SO4", "space_group": "Fddd", "lattice_lengths_A": [5.774, 10.155, 12.617], "face": "(011)", "cells_in_the_ending": 1, "outer_planes_before_relaxing": "Ag₂O₂, S₂O₄ at 1.4 Å, Ag₂O₂ at 2.8 Å", "on_the_relaxed_bare_face": "each element's outermost atom lies at a depth of 0.0 Å for O, 0.4 Å for Ag and 1.2 Å for S", "hse06_gap_eV": 3.16, "r2scan_rvv10_gap_without_spin_orbit_coupling_eV": 1.77, "spin_orbit_coupling_included": true, "bare_ionisation_energy_eV": 7.04, "bare_electron_affinity_eV": 3.89}, "film": {"formula": "Pb2ZrTiO6", "space_group": "I4mm", "lattice_lengths_A": [5.683, 5.683, 8.287], "face": "(100)", "cells_in_the_ending": 1, "outer_planes_before_relaxing": "O₂, Pb₂ZrTiO₂ at 1.5 Å, O₄ at 2.9 Å (the cut goes through a plane of O₄, and leaves it partly filled, with O₂)", "on_the_relaxed_bare_face": "each element's outermost atom lies at a depth of 0.0 Å for Pb, 0.3 Å for O, 1.8 Å for Zr and 2.2 Å for Ti", "note": "The lattice lengths are the unstrained crystal's, and the bare levels the strained film's.", "hse06_gap_eV": 3.11, "r2scan_rvv10_gap_without_spin_orbit_coupling_eV": 2.58, "spin_orbit_coupling_included": true, "bare_ionisation_energy_eV": 5.51, "bare_electron_affinity_eV": 2.4}, "fit": "1 cell of Pb₂ZrTiO₆(100) on 1 of Ag₂SO₄(011), with [010] along [100], in 46.8 Å² and 140 atoms; the film is strained by +1.6% and −2.3% in the plane and +0.4% along its normal", "values": {"valence_offset_eV": 1.0, "conduction_offset_eV": 0.95, "work_of_separation_J_per_m2": 0.78, "shortest_distance_across_A": 2.15, "interface_dipole_eV": -0.53, "alignment": "staggered (type II), with the lower conduction edge in Ag₂SO₄ and the higher valence edge in Pb₂ZrTiO₆"}, "standard_errors": {}, "definitions": {"valence_offset_eV": "The film's valence edge less the substrate's.", "conduction_offset_eV": "The film's conduction edge less the substrate's.", "work_of_separation_J_per_m2": "The energy to part the interface into two relaxed slabs, with the film still strained.", "shortest_distance_across_A": "The shortest distance between an atom of the substrate and one of the film.", "interface_dipole_eV": "How far joining raises the film's levels against the substrate's, from where a common vacuum level puts them."}, "search": ["the learned potential PET-MAD, with D3's dispersion, relaxed 32 placings, and has a work of separation of 1.12 J/m² for this one, against its own bare slabs", "Ag₂SO₄ ends, before relaxing and in one cell of its face, in Ag₂O₂, S₂O₄ at 1.4 Å, Ag₂O₂ at 2.8 Å", "Pb₂ZrTiO₆ ends, before relaxing and in one cell of its face, in O₂, Pb₂ZrTiO₂ at 1.5 Å, O₄ at 2.9 Å (the cut goes through a plane of O₄, and leaves it partly filled, with O₂)", "Pb₂ZrTiO₆'s indices are on its ordered cell's axes, and its (100) is the (110) face of its parent perovskite"], "other_endings": [], "bonding": "shortest distance across 2.15 Å (O–Ag, the film's atom first); contacts within 1.17 times their covalent radii and 0.7 Å of both atoms' shortest: O–Ag 4.3 per nm² at 2.15–2.18 Å, Zr–O 2.1 per nm² at 2.27 Å, Ti–O 2.1 per nm² at 2.32 Å", "structure": {"cell_A": [[5.774, 0.0, 0.0], [0.0, 8.098, 0.0], [0.0, 0.0, 53.76]], "symbols": "Ag Ag O O O O S S O O O O Ag Ag Ag Ag O O O O S S O O O O Ag Ag Ag Ag O O O O S S O O O O Ag Ag Ag Ag O O O O S S O O O O Ag Ag Ag Ag O O O O S S O O O O Ag Ag O O Pb Pb Zr Ti O O O O O O Pb Pb Zr Ti O O O O O O Pb Pb Zr Ti O O O O O O Pb Pb Zr Ti O O O O O O Pb Pb Zr Ti O O O O O O Pb Pb Zr Ti O O O O O O Pb Pb Zr Ti O O O O", "substrate_atoms": 70, "positions_from_the_learned_potential_A": [[1.54, 1.27, 7.83], [5.65, 5.32, 7.82], [3.51, 0.46, 7.46], [3.68, 4.51, 7.46], [1.92, 5.9, 8.41], [5.27, 1.86, 8.4], [4.42, 0.64, 8.6], [2.78, 4.69, 8.61], [5.3, 7.56, 8.75], [1.9, 3.51, 8.76], [3.56, 4.87, 9.87], [3.64, 0.82, 9.87], [5.6, 3.49, 10.13], [1.59, 7.54, 10.13], [4.36, 6.72, 11.13], [2.85, 2.67, 11.13], [0.59, 5.38, 11.42], [0.85, 1.33, 11.42], [4.93, 2.67, 12.5], [2.29, 6.72, 12.5], [1.44, 5.5, 12.63], [5.77, 1.45, 12.63], [2.29, 4.29, 12.77], [4.93, 0.24, 12.77], [0.84, 1.58, 13.85], [0.6, 5.63, 13.85], [2.89, 0.3, 14.07], [4.33, 4.35, 14.07], [1.44, 3.47, 15.16], [5.77, 7.52, 15.16], [3.49, 2.19, 15.38], [3.73, 6.24, 15.38], [2.04, 7.58, 16.45], [5.17, 3.53, 16.45], [4.33, 2.32, 16.59], [2.89, 6.37, 16.59], [5.17, 1.11, 16.73], [2.04, 5.15, 16.73], [3.73, 6.49, 17.8], [3.49, 2.44, 17.8], [5.77, 5.21, 18.02], [1.44, 1.16, 18.02], [4.33, 0.29, 19.11], [2.89, 4.34, 19.11], [0.6, 7.11, 19.33], [0.84, 3.06, 19.33], [4.93, 4.4, 20.41], [2.29, 0.35, 20.41], [1.44, 7.23, 20.55], [5.77, 3.18, 20.55], [2.29, 6.02, 20.68], [4.93, 1.97, 20.68], [0.86, 3.29, 21.76], [0.6, 7.33, 21.77], [2.89, 2.07, 22.02], [4.26, 6.25, 21.96], [1.75, 5.23, 22.98], [5.4, 1.08, 22.94], [3.31, 3.73, 23.94], [3.86, 7.79, 24.09], [1.83, 0.97, 24.01], [5.3, 5.07, 23.87], [4.62, 3.98, 24.6], [2.56, 8.03, 24.78], [5.38, 2.72, 24.6], [1.82, 6.74, 24.8], [2.72, 0.42, 26.16], [4.45, 4.45, 26.01], [5.41, 6.86, 25.55], [1.75, 2.86, 25.48], [5.49, 4.36, 46.3], [2.07, 0.39, 46.23], [0.65, 2.44, 45.31], [0.89, 6.57, 45.38], [3.91, 4.45, 45.18], [3.44, 0.37, 45.1], [3.56, 6.45, 45.29], [3.9, 2.25, 45.2], [2.49, 0.3, 43.55], [5.35, 0.13, 44.12], [4.97, 4.41, 43.55], [2.02, 4.24, 43.92], [3.55, 6.62, 42.21], [3.83, 2.63, 42.31], [0.72, 0.37, 42.42], [0.86, 4.43, 42.46], [0.6, 2.35, 42.46], [0.91, 6.28, 42.37], [5.12, 4.2, 40.98], [2.15, 4.2, 40.98], [2.24, 0.15, 40.9], [5.04, 0.15, 40.9], [0.75, 2.68, 39.51], [0.75, 6.73, 39.51], [3.64, 4.46, 39.51], [3.64, 0.41, 39.51], [3.64, 6.4, 39.51], [3.64, 2.21, 39.51], [2.24, 0.16, 38.12], [5.04, 0.15, 38.12], [5.12, 4.2, 38.05], [2.15, 4.2, 38.04], [3.63, 6.73, 36.65], [3.63, 2.68, 36.65], [0.75, 0.41, 36.66], [0.75, 4.46, 36.66], [0.75, 2.35, 36.66], [0.75, 6.26, 36.66], [5.12, 4.2, 35.27], [2.15, 4.2, 35.27], [2.24, 0.15, 35.19], [5.04, 0.15, 35.19], [0.75, 2.68, 33.8], [0.75, 6.73, 33.8], [3.64, 4.46, 33.8], [3.64, 0.41, 33.8], [3.64, 6.4, 33.8], [3.64, 2.21, 33.81], [2.24, 0.16, 32.41], [5.04, 0.15, 32.41], [5.03, 4.26, 32.28], [2.0, 4.28, 32.46], [3.84, 6.6, 31.01], [3.86, 2.6, 30.84], [0.83, 0.39, 30.93], [0.82, 4.44, 30.93], [0.67, 2.39, 30.94], [0.64, 6.3, 30.89], [5.19, 4.25, 29.45], [2.3, 4.32, 29.75], [2.0, 0.29, 29.28], [4.83, 0.27, 29.72], [0.73, 2.43, 28.22], [1.0, 6.53, 28.16], [3.5, 4.41, 28.03], [3.9, 0.37, 28.09], [3.51, 6.47, 28.08], [3.67, 2.27, 28.15], [5.38, 0.3, 27.11], [1.75, 4.29, 27.11]], "relaxed_positions_A": [[1.54, 1.27, 7.83], [5.65, 5.32, 7.82], [3.51, 0.46, 7.46], [3.68, 4.51, 7.46], [1.92, 5.9, 8.41], [5.27, 1.86, 8.4], [4.42, 0.64, 8.6], [2.78, 4.69, 8.61], [5.3, 7.56, 8.75], [1.9, 3.51, 8.76], [3.56, 4.87, 9.87], [3.64, 0.82, 9.87], [5.6, 3.49, 10.13], [1.59, 7.54, 10.13], [4.36, 6.72, 11.13], [2.85, 2.67, 11.13], [0.59, 5.38, 11.42], [0.85, 1.33, 11.42], [4.93, 2.67, 12.5], [2.29, 6.72, 12.5], [1.44, 5.5, 12.63], [5.77, 1.45, 12.63], [2.29, 4.29, 12.77], [4.93, 0.24, 12.77], [0.84, 1.58, 13.85], [0.6, 5.63, 13.85], [2.89, 0.3, 14.07], [4.33, 4.35, 14.07], [1.44, 3.47, 15.16], [5.77, 7.52, 15.16], [3.49, 2.19, 15.38], [3.73, 6.24, 15.38], [2.04, 7.58, 16.45], [5.17, 3.53, 16.45], [4.33, 2.32, 16.59], [2.89, 6.37, 16.59], [5.17, 1.11, 16.73], [2.04, 5.15, 16.73], [3.73, 6.49, 17.8], [3.49, 2.44, 17.8], [5.77, 5.21, 18.02], [1.44, 1.16, 18.02], [4.33, 0.29, 19.11], [2.89, 4.34, 19.11], [0.6, 7.11, 19.33], [0.84, 3.06, 19.33], [4.93, 4.4, 20.41], [2.29, 0.35, 20.41], [1.44, 7.23, 20.55], [5.77, 3.18, 20.55], [2.29, 6.02, 20.68], [4.93, 1.97, 20.68], [0.86, 3.29, 21.75], [0.59, 7.33, 21.75], [2.91, 2.07, 22.04], [4.25, 6.22, 22.01], [1.75, 5.19, 23.02], [5.42, 1.05, 22.99], [3.33, 3.71, 23.89], [3.84, 7.75, 24.04], [1.85, 1.02, 23.96], [5.3, 5.1, 23.86], [4.63, 3.98, 24.57], [2.54, 8.03, 24.73], [5.42, 2.75, 24.56], [1.76, 6.78, 24.72], [2.72, 0.41, 26.11], [4.45, 4.43, 25.98], [5.36, 6.87, 25.61], [1.79, 2.86, 25.51], [5.5, 4.37, 46.31], [2.08, 0.39, 46.23], [0.66, 2.44, 45.32], [0.9, 6.58, 45.39], [3.92, 4.46, 45.19], [3.45, 0.38, 45.11], [3.57, 6.46, 45.3], [3.91, 2.25, 45.21], [2.5, 0.3, 43.56], [5.36, 0.13, 44.13], [4.98, 4.42, 43.56], [2.03, 4.24, 43.93], [3.56, 6.63, 42.22], [3.84, 2.63, 42.31], [0.73, 0.37, 42.43], [0.87, 4.44, 42.47], [0.61, 2.36, 42.46], [0.92, 6.28, 42.38], [5.13, 4.21, 40.99], [2.16, 4.21, 40.99], [2.24, 0.16, 40.91], [5.05, 0.16, 40.91], [0.75, 2.69, 39.52], [0.75, 6.73, 39.52], [3.64, 4.47, 39.52], [3.64, 0.41, 39.52], [3.65, 6.41, 39.52], [3.65, 2.22, 39.52], [2.24, 0.16, 38.13], [5.05, 0.16, 38.13], [5.13, 4.21, 38.06], [2.16, 4.21, 38.05], [3.64, 6.74, 36.66], [3.64, 2.68, 36.66], [0.76, 0.42, 36.66], [0.76, 4.46, 36.66], [0.76, 2.36, 36.67], [0.76, 6.27, 36.67], [5.13, 4.21, 35.28], [2.16, 4.21, 35.28], [2.24, 0.16, 35.2], [5.05, 0.16, 35.2], [0.75, 2.69, 33.81], [0.75, 6.73, 33.81], [3.64, 4.47, 33.81], [3.64, 0.41, 33.81], [3.65, 6.41, 33.81], [3.65, 2.22, 33.81], [2.24, 0.16, 32.42], [5.05, 0.16, 32.42], [5.04, 4.27, 32.27], [2.01, 4.28, 32.45], [3.85, 6.58, 31.03], [3.85, 2.6, 30.85], [0.83, 0.39, 30.96], [0.82, 4.43, 30.94], [0.67, 2.39, 30.9], [0.65, 6.31, 30.85], [5.18, 4.26, 29.45], [2.29, 4.33, 29.74], [1.98, 0.3, 29.26], [4.81, 0.29, 29.73], [0.75, 2.39, 28.24], [0.98, 6.49, 28.2], [3.51, 4.4, 28.04], [3.87, 0.36, 28.12], [3.51, 6.47, 28.1], [3.63, 2.28, 28.15], [5.35, 0.33, 27.14], [1.76, 4.32, 27.1]], "largest_force_eV_per_A": 0.041}, "notes_on_the_results": {"warnings": ["The slab of Pb₂ZrTiO₆ carries a field, by which its levels are put 0.13 eV lower at the interface than in its middle. The values are less sure for that.", "Pb₂ZrTiO₆'s bare levels, and so the dipole, are those of its partly filled plane, and may be far from a real surface's. So may the line-up, where the crystals hardly bond.", "Alone, the slab of Pb₂ZrTiO₆ has rearranged, moving an atom of O by 2.9 Å. Its bare levels are that slab's, and the work is measured against it.", "The joined cell is the search's own, and wasn't started again from the lower bare film, so it may not be the lowest. A lower one would have a higher work, and could have another line-up and dipole.", "The comparison with measurements had each search's own bare slabs and joined cell, so it doesn't test a work that is found this way.", "The comparison with measurements had no search of the whole zone, and took every spin–orbit shift from r²SCAN, so it doesn't test how the edges of Pb₂ZrTiO₆ are found here."]}, "run_times": ["structure search with the learned potential PET-MAD and D3 (140 atoms): 497 s on 16 vCPUs (AMD EPYC).", "r²SCAN+rVV10 potentials and edges of a bulk crystal in our DFT code, 2 runs (10 to 14 atoms): 7 s each on 16 vCPUs (AMD EPYC).", "HSE06 band edges of a bulk crystal in our DFT code, 2 runs (10 to 14 atoms): 24 to 39 s each on 16 vCPUs (AMD EPYC, Intel Xeon).", "r²SCAN+rVV10 relaxation of a slab in our DFT code, 3 runs (70 to 140 atoms): 42 to 527 s each on 16 vCPUs (AMD EPYC).", "r²SCAN+rVV10 single point of a slab in our DFT code, 3 runs (70 to 140 atoms): 42 to 254 s each on 16 vCPUs (AMD EPYC, Intel Xeon).", "r²SCAN+rVV10 relaxation of the film that starts from the table's slab in our DFT code (70 atoms): 168 s on 16 vCPUs (Intel Xeon).", "r²SCAN+rVV10 single point of the film that starts from the table's slab in our DFT code (70 atoms): 44 s on 16 vCPUs (Intel Xeon).", "HSE06 band edges of Ag₂SO₄, at listed points and over the zone, in our DFT code (14 atoms): 24 s on 16 vCPUs (AMD EPYC).", "HSE06 band edges of Pb₂ZrTiO₆, at listed points and over the zone, in our DFT code (10 atoms): 21 s on 16 vCPUs (AMD EPYC).", "HSE06 band edges of Pb₂ZrTiO₆ over the zone, without and with spin–orbit coupling, each started from r²SCAN, in our DFT code (10 atoms): 351 s on 16 vCPUs (Intel Xeon)."]}